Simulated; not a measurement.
{"formula": "CaTi2O5", "space_group": "Pbam", "property": "Bader charges", "method": {"name": "r²SCAN, with Bader's analysis of the density", "program": "our DFT code", "known_error": "In our tests on over 100 crystals, our DFT code's and VASP's mean charges of an element differed by 0.01 e in the median, and by about 0.3 e at most, in perchlorates, where our DFT code's match a calculation with all the electrons."}, "notes": ["Sites are numbered by element in the order of the structure's list, and are given only where an element's atoms differ by 0.05 e or more.", "A Bader charge is not an oxidation state: in a salt it's usually smaller, and in an alloy it also counts how the atoms share the space.", "Our own script averages the atoms' charges, and gives any maximum of the density on a bond between two like atoms of a non-metal or metalloid to those atoms.", "The remaining notes are on the crystal's structure and ground state.", "In a wide-gap oxide of Ti, V, Nb, Ta, Mo or W, the gap in r²SCAN is typically 0 to 15% below the measured edge of absorption, by our tests."], "structure": {"cell": {"a": 7.559, "b": 8.531, "c": 5.854}, "sites": [["Ca", "4g", 0.1362, 0.3353, 0], ["Ti", "4e", 0, 0, 0.2407], ["Ti", "4h", 0.1152, 0.6424, 0.5], ["O", "4f", 0, 0.5, 0.2871], ["O", "4g", 0.1566, 0.0564, 0], ["O", "4h", 0.1585, 0.0742, 0.5], ["O", "8i", 0.1046, 0.7946, 0.2606]], "relaxed_in": "r²SCAN", "starting_structure": "a guess, made by putting other elements into another crystal's structure, and relaxing or resizing it with learned potentials"}, "values": {"mean_charges_e": {"Ca": 1.64, "Ti": 2.32, "O": -1.25}, "charges_of_unlike_sites_e": {"O1": -1.29, "O2": -1.23, "O3": -1.23, "O4": -1.26}, "mean_basin_volumes_Å3": {"Ca": 11.8, "Ti": 7.2, "O": 13.7}}, "ground_state": {"method": "r²SCAN", "program": "our DFT code", "energy_above_hull_meV_per_atom": 0, "magnetic_order": "none"}, "run_times": {"this_property": ["Our DFT code, r²SCAN single point with Bader charges (32 atoms, 120 k-points): 10 s on 16 vCPUs (AMD EPYC)."]}}